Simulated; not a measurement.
{"series": "Adsorption of compounds of Ru on bare GaN(10-10)", "what_changes": "the ligands", "about": "These values are gathered from the members' own records, and the series may have further members that aren't given here. A pair of members is compared in the methods that have both. The methods disagree on it if two put it in opposite orders, each by more than any stated margin, and it's otherwise too close to tell if one is within that margin. Signs are counted likewise. A percentage is null where the mean size is within the margin. Agreement between methods doesn't show that they're right.", "quantities": [{"quantity": "adsorption energy, in eV", "methods_and_checks": ["Plane-wave PAW DFT, with one adsorbate in a periodic slab's cell. A learned potential proposed the poses, r²SCAN+rVV10 relaxed the best, and the other functionals took its lowest structure, which they relaxed again on metals and left as it was elsewhere, so another form may be lower in them. Each value is for the lowest structure found in which the adsorbate stays whole, counted from the clean slab and the free adsorbate, and is negative for binding. A member that reacted in every start, or in effect in its lowest structure, is missing. Reactions weren't searched for and no barrier was calculated, so a member with no remark on a lower product may be only metastable too. Members can also differ in their cell, as each one's coverage shows, and unlike surfaces in their slab's thickness and in how fully they're ended."], "members": [{"member": "RuO4", "note": "1.0 per nm²; Ru bonded to the surface's N at 2.09 Å; the search also met a lower product of a reaction, at -2.34 eV in r²SCAN+rVV10; its class is unchecked against measurements; its own record has a doubt", "r²SCAN+rVV10": -2.26, "rev-vdW-DF2": -1.85, "RPBE-D3": -1.67, "HSE06-D3": -2.13}, {"member": "RuCp2", "note": "1.0 per nm²; Ru bonded to the surface's Ga at 2.53 Å, with 1 Ru–C bond much stretched; its class is unchecked against measurements; its own record has a doubt", "r²SCAN+rVV10": -1.7, "rev-vdW-DF2": -1.6, "RPBE-D3": -1.6, "HSE06-D3": -1.87, "ωB97M-V": -1.63}, {"member": "Ru(EtCp)2", "note": "0.6 per nm²; Ru bonded to the surface's Ga at 2.52 Å, with 1 Ru–C bond much stretched; its class is unchecked against measurements; its own record has a doubt", "r²SCAN+rVV10": -2.0, "rev-vdW-DF2": -1.84, "RPBE-D3": -1.85, "HSE06-D3": -2.21, "ωB97M-V": -1.97}], "agreement": {"margin": 0.05, "all methods": {"on_each_member's_sign": {"agree": 3, "disagree": 0}, "on_each_pair's_order": {"agree": 2, "disagree": 1}}, "rev-vdW-DF2 against r²SCAN+rVV10": {"on_each_member's_sign": {"agree": 3, "disagree": 0}, "on_each_pair's_order": {"agree": 2, "disagree": 0, "too_close_to_tell": 1}, "mean_difference": 0.223, "mean_absolute_difference_as_percent_of_the_mean_size": 11.2, "mean_absolute_difference_in_changes_between_members_as_percent_of_their_mean_size": 55.4}, "RPBE-D3 against r²SCAN+rVV10": {"on_each_member's_sign": {"agree": 3, "disagree": 0}, "on_each_pair's_order": {"agree": 2, "disagree": 1}, "mean_difference": 0.28, "mean_absolute_difference_as_percent_of_the_mean_size": 14.1, "mean_absolute_difference_in_changes_between_members_as_percent_of_their_mean_size": 87.5}, "HSE06-D3 against r²SCAN+rVV10": {"on_each_member's_sign": {"agree": 3, "disagree": 0}, "on_each_pair's_order": {"agree": 2, "disagree": 1}, "mean_difference": -0.0833, "mean_absolute_difference_as_percent_of_the_mean_size": 8.6, "mean_absolute_difference_in_changes_between_members_as_percent_of_their_mean_size": 60.7}, "ωB97M-V against r²SCAN+rVV10": {"on_each_member's_sign": {"agree": 2, "disagree": 0}, "on_each_pair's_order": {"agree": 1, "disagree": 0}, "mean_difference": 0.05, "mean_absolute_difference_as_percent_of_the_mean_size": 2.7, "mean_absolute_difference_in_changes_between_members_as_percent_of_their_mean_size": 13.3}}}]}